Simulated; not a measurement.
{"subject": "Segregation of O to the Σ9 (114)[1-10] symmetric tilt boundary of Mo (bcc)", "series": ["Guests at the Σ9 (114)[1-10] symmetric tilt boundary of Mo (bcc), in which the guest changes", "O at the grain boundaries of Mo (bcc), in which the boundary changes", "O at the Σ9 (114)[1-10] symmetric tilt boundary of bcc metals, in which the host changes"], "method": "Plane-wave PAW r²SCAN, at a cutoff of 540 eV, with no spin–orbit coupling, zero-point energy or entropy. The periodic cell has 144 sites and one guest for every 0.84 nm² of the boundary, 8.9 Å from its images. Its size is fixed, and its second boundary, whose atoms are held, is 13.6 Å away. The learned potential PET-MAD proposed forms at the boundary from 149 starts. r²SCAN relaxed 24 of those forms, mostly the likeliest to be lowest. The perfect crystal, in a cell of 128 sites, was searched likewise. The starts had the guest both on sites and in holes, and an atom that it replaces goes to the perfect crystal. A guest beside a vacancy wasn't tried, and a large one may lie lower there. Relaxations ran to 0.015 eV/Å, looser than the program's default, on 5 k-points with a Gaussian smearing of 0.25 eV. Each energy is a single point on 24 k-points, at a smearing of 0.15 eV, with a search for lower electronic states, extrapolated to no smearing. In those the program solves a few k-points and interpolates to the rest, which isn't its default, and the search's trials take a coarser mesh. The other cells' meshes are about as dense. The other methods are such single points on r²SCAN's lowest structures, scaled to their own volume of Mo: PBEsol (510 eV, lengths × 0.9932) and RPBE (510 eV, lengths × 1.008). Neighbours are an element's atoms up to 1.25 times as far as its nearest. A segregation energy is a form's energy less that of the guest's lowest form in the perfect crystal, so a negative one means that the boundary binds it. Whether the guest would dissolve or precipitate isn't tested.", "known_errors": "In our tests on 14 cases in metals, twice the area moved the lowest segregation energy by 0.04 eV on average (6% of the mean size, and at most 0.20 eV), and the change in the work of separation by 0.05 eV on average (5% of the mean size, and at most 0.39 eV). Harder searches on other potentials found a form over 0.05 eV lower, in the bulk or at the boundary, in none of 40 random cases, and on the faces in 1 of 40.", "lab_check": "This sort missed its lab check, of segregation energies in metals. Differences between guests' enthalpies in one metal were off by 0.43 eV, or 139% of their measured size. The median of three of our higher-energy boundaries stood for a polycrystal. Ours is the lowest site's energy at 0 K, while a measurement is made hot, and averages over many sites.", "clean_boundary": {"method": "r²SCAN", "crystal": "bcc", "sigma": 9, "disorientation_deg": 38.94, "energy_J_m2": 2.092, "excess_volume_A": 0.28, "work_of_separation_J_m2": 4.62, "roomiest_hole_radius_A": 2.16, "roomiest_hole_radius_in_the_bulk_A": 1.76, "repeat_in_coincidence_cells": 1, "found_by": "A search of 4,079 trials on interatomic potentials, ranked by the learned PET-MAD, varied the grains' slide, the boundary's number of atoms and its repeat, at the crystal's composition. r²SCAN relaxed the lowest candidates, and this is the lowest of those that ended soundly, or the simplest that ties with it."}, "in_the_perfect_crystal": [{"form": "interstitial", "r²SCAN": {"nearest_site_of_the_clean_cell_A": 1.74, "guest_to_neighbours_A": {"Mo": [1.95, 1.96, 1.96, 1.96]}, "guest_Voronoi_volume_A3": 10.2, "largest_move_of_the_host_A": 0.21, "guest_Bader_charge_e": -1.24}}, {"form": "in place of Mo", "r²SCAN": {"site_without_the_guest": {"neighbours": "14 Mo at a mean 2.91 Å", "Voronoi_volume_A3": 15.6}, "guest_off_that_site_A": 1.3, "guest_to_neighbours_A": {"Mo": [2.03, 2.18, 2.18, 2.19, 2.19]}, "guest_Voronoi_volume_A3": 13.4, "largest_move_of_the_host_A": 0.18, "guest_Bader_charge_e": -1.2, "above_the_lowest_eV": 0.33}}], "at_the_boundary": [{"form": "interstitial, 1.1 Å from the plane", "such_places_per_nm2": 9.5, "r²SCAN": {"nearest_site_of_the_clean_cell_A": 1.47, "guest_to_neighbours_A": {"Mo": [2.06, 2.08, 2.09, 2.13, 2.17]}, "guest_Voronoi_volume_A3": 11.8, "largest_move_of_the_host_A": 0.78, "guest_Bader_charge_e": -1.24, "segregation_energy_eV": -2.42}}, {"form": "interstitial, 1.0 Å from the plane", "such_places_per_nm2": 9.5, "r²SCAN": {"nearest_site_of_the_clean_cell_A": 1.74, "guest_to_neighbours_A": {"Mo": [2.05, 2.07, 2.08, 2.14, 2.17]}, "guest_Voronoi_volume_A3": 11.8, "largest_move_of_the_host_A": 0.38, "guest_Bader_charge_e": -1.24, "segregation_energy_eV": -2.4}}, {"form": "interstitial, on the plane", "such_places_per_nm2": 9.5, "r²SCAN": {"nearest_site_of_the_clean_cell_A": 1.86, "guest_to_neighbours_A": {"Mo": [2.07, 2.18, 2.21, 2.23, 2.41, 2.45]}, "guest_Voronoi_volume_A3": 11.8, "largest_move_of_the_host_A": 0.49, "guest_Bader_charge_e": -1.24, "segregation_energy_eV": -2.35}}, {"form": "interstitial, 0.1 Å from the plane", "such_places_per_nm2": 9.5, "r²SCAN": {"nearest_site_of_the_clean_cell_A": 1.59, "guest_to_neighbours_A": {"Mo": [2.11, 2.11, 2.13, 2.15, 2.54]}, "guest_Voronoi_volume_A3": 12.2, "largest_move_of_the_host_A": 0.61, "guest_Bader_charge_e": -1.22, "segregation_energy_eV": -2.13}}, {"form": "interstitial, 1.8 Å from the plane", "such_places_per_nm2": 4.75, "r²SCAN": {"nearest_site_of_the_clean_cell_A": 1.52, "guest_to_neighbours_A": {"Mo": [2.08, 2.13, 2.15, 2.23, 2.23, 2.38]}, "guest_Voronoi_volume_A3": 10.9, "largest_move_of_the_host_A": 0.63, "guest_Bader_charge_e": -1.27, "segregation_energy_eV": -1.91}}, {"form": "interstitial, 1.6 Å from the plane", "such_places_per_nm2": 4.75, "r²SCAN": {"nearest_site_of_the_clean_cell_A": 1.93, "guest_to_neighbours_A": {"Mo": [2.08, 2.11, 2.12, 2.23, 2.24, 2.49]}, "guest_Voronoi_volume_A3": 10.9, "largest_move_of_the_host_A": 0.23, "guest_Bader_charge_e": -1.26, "segregation_energy_eV": -1.89}}, {"form": "interstitial, 1.1 Å from the plane", "such_places_per_nm2": 9.5, "r²SCAN": {"nearest_site_of_the_clean_cell_A": 1.77, "guest_to_neighbours_A": {"Mo": [2.04, 2.07, 2.08, 2.13, 2.28]}, "guest_Voronoi_volume_A3": 11.4, "largest_move_of_the_host_A": 0.28, "guest_Bader_charge_e": -1.22, "segregation_energy_eV": -1.76}}, {"form": "interstitial, 0.5 Å from the plane", "such_places_per_nm2": 9.5, "r²SCAN": {"nearest_site_of_the_clean_cell_A": 1.33, "guest_to_neighbours_A": {"Mo": [1.96, 2.01, 2.08, 2.19]}, "guest_Voronoi_volume_A3": 12.6, "largest_move_of_the_host_A": 0.69, "guest_Bader_charge_e": -1.21, "segregation_energy_eV": -1.75}}, {"form": "interstitial, 1.3 Å from the plane", "such_places_per_nm2": 9.5, "r²SCAN": {"nearest_site_of_the_clean_cell_A": 1.57, "guest_to_neighbours_A": {"Mo": [2.04, 2.06, 2.07, 2.13, 2.3]}, "guest_Voronoi_volume_A3": 11.4, "largest_move_of_the_host_A": 0.62, "guest_Bader_charge_e": -1.22, "segregation_energy_eV": -1.73}}, {"form": "in place of Mo, on the plane (the tightest site)", "such_places_per_nm2": 4.75, "r²SCAN": {"site_without_the_guest": {"neighbours": "11 Mo at a mean 2.78 Å", "Voronoi_volume_A3": 15.1}, "guest_off_that_site_A": 1.28, "guest_to_neighbours_A": {"Mo": [2.03, 2.16, 2.17, 2.19, 2.2]}, "guest_Voronoi_volume_A3": 12.7, "largest_move_of_the_host_A": 0.33, "guest_Bader_charge_e": -1.23, "segregation_energy_eV": -1.6}}, {"form": "interstitial, 1.7 Å from the plane", "such_places_per_nm2": 9.5, "r²SCAN": {"nearest_site_of_the_clean_cell_A": 1.54, "guest_to_neighbours_A": {"Mo": [1.98, 2.0, 2.06, 2.1, 2.11]}, "guest_Voronoi_volume_A3": 10.6, "largest_move_of_the_host_A": 0.44, "guest_Bader_charge_e": -1.26, "segregation_energy_eV": -1.41}}, {"form": "interstitial, 1.9 Å from the plane", "such_places_per_nm2": 9.5, "r²SCAN": {"nearest_site_of_the_clean_cell_A": 1.5, "guest_to_neighbours_A": {"Mo": [1.97, 1.99, 2.06, 2.11, 2.11]}, "guest_Voronoi_volume_A3": 10.6, "largest_move_of_the_host_A": 0.66, "guest_Bader_charge_e": -1.27, "segregation_energy_eV": -1.38}}, {"form": "interstitial, 3.4 Å from the plane", "such_places_per_nm2": 4.75, "r²SCAN": {"nearest_site_of_the_clean_cell_A": 1.35, "guest_to_neighbours_A": {"Mo": [2.02, 2.03, 2.19, 2.22, 2.22, 2.29]}, "guest_Voronoi_volume_A3": 10.1, "largest_move_of_the_host_A": 0.67, "guest_Bader_charge_e": -1.28, "segregation_energy_eV": -0.91}}], "lowest_form": {"segregation_energy_eV": {"r²SCAN": -2.42, "PBEsol": -2.35, "RPBE": -2.2}, "agreement": "The methods agree on the sign. In r²SCAN, PBEsol and RPBE the boundary binds the guest. They span 0.22 eV, or 9% of the largest."}, "cohesion": {"method": "The cell is parted at the weakest cut that was found for the clean boundary (others may be as weak) by 13 Å of vacuum, with a dipole correction, and relaxed. The change in the work of separation is the guest's energy on the faces less that in its lowest form at the boundary (Rice and Wang's measure), so a positive one strengthens it and a negative one embrittles it. This is ideal brittle parting, with no plasticity, and it matters only as far as the guest gathers there. r²SCAN relaxed 9 of the potential's forms on the faces.", "lab_check": "This sort passed its lab check, of the sign of a guest's effect on cohesion in metals. Most of those measurements are loose, and the size of the change is unchecked.", "with_the_guest_in_its_lowest_form_on_or_just_under_either_face": {"form": "added, 0.6 Å beyond the outermost plane of a face", "r²SCAN": {"guest_to_neighbours_A": {"Mo": [2.07, 2.16, 2.22, 2.23]}, "largest_move_of_the_host_A": 0.14, "guest_Bader_charge_e": -1.2, "change_in_work_function_eV": -0.05, "segregation_energy_eV": -4.17}, "change_in_work_of_separation_eV_per_guest": {"r²SCAN": -1.75, "PBEsol": -1.69, "RPBE": -1.81}, "at_this_coverage": {"r²SCAN": {"J_m2": -0.33, "percent_of_the_clean_work": -7.2}}, "agreement": "The methods agree on the sign. In r²SCAN, PBEsol and RPBE it lowers the work of separation of the boundary. They span 0.12 eV, or 7% of the largest."}, "with_the_guest_left_where_that_cut_finds_it": {"form": "added, 0.5 Å beyond the outermost plane of a face", "r²SCAN": {"guest_to_neighbours_A": {"Mo": [1.97, 2.01, 2.15]}, "largest_move_of_the_host_A": 0.46, "guest_Bader_charge_e": -1.13, "change_in_work_function_eV": 0.03, "segregation_energy_eV": -3.73}, "change_in_work_of_separation_eV_per_guest": {"r²SCAN": -1.31, "PBEsol": -1.35, "RPBE": -1.5}, "at_this_coverage": {"r²SCAN": {"J_m2": -0.25, "percent_of_the_clean_work": -5.4}}, "agreement": "The methods agree on the sign. In r²SCAN, PBEsol and RPBE it lowers the work of this parting, which isn't the easiest. They span 0.19 eV, or 13% of the largest."}}, "structure": {"about": "The lowest form at the boundary, relaxed in r²SCAN, in Å, from the guest outwards. The boundary is normal to z.", "cell": [[8.912, 0.0, 0.0], [0.0, 9.452, 0.0], [0.0, 0.0, 27.294]], "atoms": "O 0.00 0.00 0.00; Mo -1.48 -1.39 0.34; Mo 0.90 -0.71 1.73; Mo 0.90 0.98 -1.61; Mo -1.34 1.32 1.01; Mo 0.87 -1.69 -1.04; Mo -1.40 -1.24 -2.46; Mo 0.88 1.90 2.50; Mo 3.15 -1.23 0.34; Mo -1.39 2.93 -1.03; Mo -1.37 -0.21 3.23; Mo 3.11 1.32 1.02; Mo 0.87 3.43 0.34; Mo -1.38 1.38 -3.09; Mo 0.85 -3.44 0.92; Mo -3.60 0.83 -1.23; Mo 0.86 -0.66 -3.83; Mo -1.37 -2.87 2.42; Mo -3.59 -0.73 1.73; Mo 3.08 -1.20 -2.42; Mo -3.62 -1.81 -1.08; Mo -1.34 -3.90 -0.82; Mo 0.86 3.57 -2.41; Mo 3.11 2.94 -1.02; Mo 3.09 -0.20 3.23; Mo -1.36 3.97 1.73; Mo 0.87 -3.33 -3.03; Mo 3.11 1.39 -3.10; Mo 0.86 -2.33 3.92; Mo -3.59 1.86 2.43; Mo 0.86 0.29 4.69; Mo -1.37 2.40 3.94; Mo 3.08 -2.86 2.42; Mo 3.01 -3.87 -0.94; Mo -3.60 3.47 0.34; Mo 0.86 1.97 -4.56; Mo -3.63 -3.45 0.97; Mo -3.60 -0.67 -3.83; Mo 3.08 3.99 1.73; Mo -1.37 -2.78 -4.53; Mo -1.37 -0.12 -5.31; Mo 3.09 2.40 3.95; Mo -3.59 3.55 -2.41; Mo 0.86 4.53 3.22; Mo -1.36 4.08 -3.80; Mo -3.60 -2.33 3.92; Mo -3.61 -3.37 -3.10; Mo -1.37 -1.82 5.40; Mo -3.59 0.30 4.69; Mo -3.59 1.96 -4.52; Mo 3.08 -2.78 -4.52; Mo 3.09 -0.12 -5.31; Mo 0.86 2.91 5.41; Mo 3.08 4.08 -3.80; Mo -1.37 0.83 6.19; Mo 3.09 -1.82 5.40; Mo 0.86 -2.24 -6.02; Mo -1.37 -4.43 4.69; Mo -3.60 4.52 3.22; Mo -1.38 2.49 -6.01; Mo 0.86 0.40 -6.79; Mo 3.09 0.83 6.20; Mo 0.86 -1.29 6.90; Mo 0.86 4.61 -5.31; Mo -3.60 2.91 5.40; Mo 3.09 -4.43 4.69; Mo 3.09 2.49 -6.02; Mo 0.86 -3.90 6.19; Mo -3.60 -2.24 -6.02; Mo -3.60 0.39 -6.79; Mo -1.37 -1.73 -7.48; Mo 0.86 1.34 7.65; Mo -1.37 3.44 6.90; Mo -3.60 -1.29 6.90; Mo -3.60 4.61 -5.30; Mo 0.86 3.01 -7.50; Mo -3.60 -3.90 6.19; Mo -1.37 -4.34 -6.77; Mo 3.09 -1.73 -7.48; Mo 3.09 3.45 6.90; Mo -1.37 0.92 -8.27; Mo -1.37 -3.39 7.65; Mo -1.37 -0.78 8.36; Mo -3.59 1.34 7.65; Mo 3.08 -4.34 -6.77; Mo -3.60 3.01 -7.49; Mo 3.09 0.92 -8.27; Mo 3.08 -3.39 7.65; Mo 3.09 -0.78 8.36; Mo 0.86 -1.19 -8.99; Mo 0.86 -3.80 -8.27; Mo 0.86 3.94 8.37; Mo -1.37 1.88 9.15; Mo 0.86 -2.85 9.15; Mo -1.37 3.54 -8.98; Mo -3.60 -1.19 -8.99; Mo -3.60 -3.80 -8.27; Mo 3.09 1.88 9.16; Mo 0.86 1.45 -9.75; Mo 0.86 -0.25 9.86; Mo -3.60 3.94 8.36; Mo 3.09 3.54 -8.98; Mo -3.60 -2.85 9.15; Mo -1.37 -3.28 -9.75; Mo -3.60 1.45 -9.75; Mo -3.60 -0.25 9.86; Mo -1.37 -0.68 -10.45; Mo 3.09 -3.28 -9.75; Mo 0.86 2.45 10.56; Mo -1.37 -2.28 10.56; Mo 3.09 -0.68 -10.45; Mo -1.37 4.48 9.86; Mo 3.09 -2.28 10.56; Mo 0.86 4.05 -10.45; Mo 3.09 4.48 9.87; Mo -1.37 0.27 11.24; Mo -3.60 2.45 10.56; Mo -1.37 1.98 -11.24; Mo 0.86 -2.75 -11.24; Mo 3.09 0.27 11.24; Mo -3.60 4.05 -10.45; Mo 3.09 1.98 -11.24; Mo 0.86 -0.15 -11.94; Mo -3.60 -2.75 -11.24; Mo 0.86 -4.45 11.24; Mo -3.60 -0.15 -11.94; Mo -3.60 -4.45 11.24; Mo 0.86 0.89 12.59; Mo -1.37 4.58 -11.93; Mo 0.86 -1.74 12.81; Mo -1.37 -2.18 -12.70; Mo 0.86 2.54 -12.71; Mo -3.60 0.89 12.59; Mo 3.09 4.58 -11.93; Mo -1.37 2.99 12.81; Mo -1.37 -3.83 12.59; Mo 3.09 -2.18 -12.71; Mo -1.37 0.39 -13.32; Mo -3.60 -1.74 12.81; Mo -3.60 2.54 -12.71; Mo 3.09 2.99 12.81; Mo 3.09 -3.83 12.59; Mo 3.09 0.39 -13.32; Mo 0.86 -4.34 -13.32; Mo -3.60 -4.34 -13.32"}, "run_times": ["relaxations with the learned potential PET-MAD, which propose the guest's sites, 4 runs (128 to 144 atoms): 91 to 340 s each on 16 vCPUs (AMD EPYC, Intel Xeon).", "r²SCAN relaxation, 5 runs (128 to 129 atoms): 162 to 527 s each on 8 vCPUs (AMD EPYC).", "r²SCAN single point, with a search for lower electronic states, in the DFT code, 13 runs (128 to 145 atoms): 36 to 111 s each on one H200.", "PBEsol stresses of the perfect crystal, for its lattice, in the DFT code (1 atoms): 5 s on 16 vCPUs (AMD EPYC).", "PBEsol single point, with a search for lower electronic states, in the DFT code (129 atoms): 242 s on 16 vCPUs (AMD EPYC).", "PBEsol single point, with a search for lower electronic states, in the DFT code, 3 runs (128 to 144 atoms): 36 to 49 s each on one H200.", "RPBE stresses of the perfect crystal, for its lattice, in the DFT code (1 atoms): 4 s on 16 vCPUs (AMD EPYC).", "RPBE single point, with a search for lower electronic states, in the DFT code (129 atoms): 234 s on 16 vCPUs (AMD EPYC).", "RPBE single point, with a search for lower electronic states, in the DFT code, 3 runs (128 to 144 atoms): 29 to 59 s each on one H200.", "r²SCAN relaxation, in which at least one calculation stopped for want of memory: 137 s on 8 vCPUs (AMD EPYC).", "r²SCAN relaxation, 36 runs (144 to 145 atoms): 218 to 648 s each on 16 vCPUs (AMD EPYC, Intel Xeon).", "r²SCAN single point, with a search for lower electronic states, in the DFT code, 3 runs (144 to 145 atoms): 58 to 143 s each on one H100.", "r²SCAN relaxation, 5 runs (145 atoms): 18 to 27 s each on one H200.", "r²SCAN single point, with a search for lower electronic states, in the DFT code, 4 runs (145 atoms): 971 to 1,920 s each on 16 vCPUs (AMD EPYC, Intel Xeon).", "PBEsol single point, with a search for lower electronic states, in the DFT code, 3 runs (145 atoms): 43 to 57 s each on one H100.", "RPBE single point, with a search for lower electronic states, in the DFT code, 3 runs (145 atoms): 34 to 70 s each on one H100.", "r²SCAN relaxation, 13 runs (143 to 145 atoms): 23 to 40 s each on one H100."]}